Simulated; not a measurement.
{"property": "nucleation of a metal on a surface: a small cluster, flat against heaped", "metal": "Bi", "atoms": 6, "substrate": "monolayer MoS₂", "series": ["Bi clusters on monolayer MoS₂, by the number of atoms", "Clusters of 6 atoms on monolayer MoS₂, by the metal", "Clusters of 6 Bi atoms, by the substrate"], "slab": "It's one free-standing layer. Its cell has 48 atoms.", "method": "Plane-wave PAW DFT, with a dipole correction, a 2×2 k-mesh and 0.03 eV of Gaussian smearing, from which the energies are extrapolated to none. r²SCAN+rVV10 (cutoff 450 eV) chose the structures. PBEsol (420 eV) and rev-vdW-DF2 (420 eV) relaxed those again wherever they give a value, with no wider search. Each of these has its own lattice constant. HSE06+D3(BJ) (420 eV) gives single points on r²SCAN+rVV10's structures. In the DFT code each final energy had a search for lower electronic states with collinear spins, which doesn't try every magnetic order. There is no spin–orbit, zero-point or thermal term, and no vibrations were calculated. The free atom is in each method's lowest state, which needn't be the real atom's.", "search": "The learned potentials PET-MAD-S v1.6.0 and PET-OMat-S v1.0.0 (with D3) and a third one relaxed 510 random, grown and altered starts, and any that split or came within 4.3 Å of its periodic image was dropped. r²SCAN+rVV10 at 450 eV on a 1×1 k-mesh shifted off Γ began to relax 16 of their low structures, and went on with 5, of which 2 had the full settings. A potential also chose some of the relaxations' steps, but every structure here ends on DFT's own forces (at most 0.06 eV/Å, or 0.08 in the other relaxed methods).", "definitions": "A cluster is heaped if an atom sits on top of others, or stands over 1.2 Å above one and clearly further from the slab, so an upright one counts. Any other is called flat, and can be tilted, puckered or even three-dimensional. Either may be a saddle. One under which a bond of the slab has parted counts apart, as reacted. Reactions, alloying and defects weren't searched for. But for their difference, the energies are of the lower of flat and heaped, and a positive binding is a gain.", "known_errors": "This method missed our own marks against measurements. In r²SCAN+rVV10, dimers' binding on metals had a median error of 47% (0.09 eV; always guessing the measured median gives 34%), too strong in 6 of 14, with the right sign in 10 of 11 changes over 0.1 eV. Lone atoms' binding, nearly all on metals, had a median error of 26% (0.53 eV; always guessing the measured median gives 15%), too strong in 21 of 26, with the right sign in 48 of 62 changes over 0.1 eV. Whether the flat cluster of six is the lower gave the observed wetting in 50 of 59 pairs, and wrongly said 'wets' in 9 and 'does not wet' in 0, while guessing that metals alone are wetted gets 50. No nitride, silica or passivated face was among these. A search of twice the effort from another seed, on 25 random pairs of this sort, ended over 0.1 eV lower for 8 of 129 structures and as much higher for 1 (by at most 1.2 eV, or 11% of that one's binding against free atoms). It found 6 forms that the first hadn't, and missed 3. With a denser mesh (and a metal one layer thicker) or a wider sheet, the binding per atom of 12 clusters of four against free atoms moved by at most 0.09 eV (2%). Heaped less flat moved by at most 0.11 eV (10% of its mean size), but for one case whose new search missed the lowest heap, by 2.0 eV.", "doubts": ["Some of these results are doubtful; see the notes after them."], "energies_eV": {"binding per atom, against lone adatoms": {"r²SCAN+rVV10": 1.78, "PBEsol": 2.13, "rev-vdW-DF2": 1.97, "HSE06+D3(BJ)": 1.82}, "binding of the last atom, against a lone adatom": {"r²SCAN+rVV10": 2.28, "PBEsol": 2.63, "rev-vdW-DF2": 2.41}, "binding per atom, against free atoms": {"r²SCAN+rVV10": 2.1, "PBEsol": 2.46, "rev-vdW-DF2": 2.38, "HSE06+D3(BJ)": 2.37}, "binding against two clusters, of 4 and 2 atoms": {"r²SCAN+rVV10": 1.39, "PBEsol": 1.48, "rev-vdW-DF2": 1.22, "HSE06+D3(BJ)": 1.46}, "binding against two clusters, of 3 and 3 atoms": {"r²SCAN+rVV10": 2.48, "PBEsol": 2.6, "rev-vdW-DF2": 2.23}}, "agreement_on_the_sign": {"binding per atom, against lone adatoms": "all 4 methods agree"}, "forms_not_found": {"flat": "Of the flat structures that r²SCAN+rVV10 followed, 2 became heaped and 2 fell apart."}, "structures_in_r²SCAN+rVV10": {"surface_cell_ang": [[12.69, 0.0], [6.34, 10.99]], "heaped": {"shape": "three-dimensional", "raised_atoms": 2, "distances_between_neighbours_ang": [3.01, 3.01, 3.03, 3.03, 3.03, 3.03, 3.03, 3.05, 3.05], "each_atom's_nearest_in_the_slab_ang": ["S 3.61", "S 3.62", "S 3.60", "S 6.07", "S 6.00", "S 3.60"], "heights_over_the_clean_slab's_highest_atom_but_H_ang": [3.28, 3.25, 3.25, 5.91, 5.88, 3.29], "largest_move_of_a_slab_atom_but_H_ang": 0.01, "bader_charge_e": 0.29, "atoms'_Hirshfeld_moments_muB": [0.0, 0.0, 0.0, 0.0, 0.0, 0.0], "moment_of_the_cell_muB": 0.0, "highest_filled_and_lowest_empty_level_on_the_mesh_from_the_vacuum_eV": [-4.95, -3.87], "binding_within_the_cluster_lifted_off_and_frozen_eV": 11.56, "binding_of_that_frozen_cluster_to_the_slab_eV": 1.06, "distance_to_its_periodic_image_ang": 8.6, "atoms_from_its_middle_ang": ["Bi 2.09 0.51 -0.86", "Bi -2.07 -0.53 -0.89", "Bi -0.54 2.07 -0.89", "Bi 1.28 -0.76 1.77", "Bi -1.32 0.78 1.73", "Bi 0.56 -2.08 -0.85"], "nearest_slab_atoms_ang": ["S -0.74 -1.40 -4.14", "S 0.84 1.35 -4.14", "S -2.34 1.35 -4.15", "S 2.43 -1.40 -4.15", "S -0.75 4.10 -4.15", "S -3.92 -1.40 -4.14", "S 0.84 -4.14 -4.14", "S 4.01 1.34 -4.14"]}}, "states_in_HSE06+D3(BJ)": {"heaped": {"moment_of_the_cell_muB": 0.0, "highest_filled_and_lowest_empty_level_on_the_mesh_from_the_vacuum_eV": [-5.1, -3.75]}, "clean slab": {"band_edges_from_the_vacuum_on_a_3x3_mesh_through_Gamma_eV": [-6.38, -4.23]}}, "lone_adatom": {"binding_against_the_free_atom_eV": {"r²SCAN+rVV10": 0.32, "PBEsol": 0.33, "rev-vdW-DF2": 0.42, "HSE06+D3(BJ)": 0.55}, "in_r²SCAN+rVV10": {"each_atom's_nearest_in_the_slab_ang": ["S 3.49"], "heights_over_the_clean_slab's_highest_atom_but_H_ang": [2.97], "largest_move_of_a_slab_atom_but_H_ang": 0.01, "bader_charge_e": 0.16, "atoms'_Hirshfeld_moments_muB": [2.6], "moment_of_the_cell_muB": 3.0, "highest_filled_and_lowest_empty_level_on_the_mesh_from_the_vacuum_eV": [-5.26, -4.05]}}, "free_atom's_unpaired_electrons": {"r²SCAN+rVV10": 3.0, "PBEsol": 3.0, "rev-vdW-DF2": 3.0, "HSE06+D3(BJ)": 3.0}, "clean_slab_in_r²SCAN+rVV10": {"band_edges_from_the_vacuum_on_a_3x3_mesh_through_Gamma_eV": [-6.16, -4.39]}, "other_runs": "Those of the lone adatom, the clean slab and the other references are in this pair's record of two atoms, and each smaller cluster's in its own.", "notes_on_the_results": {"doubts": ["The program questioned the state or energy of the heaped cluster of 5 in r²SCAN+rVV10 (unconfirmed_state)."]}, "run_times": ["relaxations with a learned potential, and not DFT, 4 runs (54 atoms): 2 to 22 s each on one shared H100.", "search for a cluster's structures on the learned potential PET-MAD-S v1.6.0 (54 atoms): 333 s on 8 vCPUs (AMD EPYC).", "search for a cluster's structures on the learned potential PET-OMat-S v1.0.0 (54 atoms): 325 s on 8 vCPUs (AMD EPYC).", "r²SCAN+rVV10 points of a first look at a cluster (first steps chosen on PET-MAD-S v1.6.0, corrected to them), in the DFT code, 3 runs (54 atoms): 80 to 113 s each on 8 vCPUs (AMD EPYC).", "r²SCAN+rVV10 points of a first look at a cluster (first steps chosen on PET-OMat-S v1.0.0, corrected to them), in the DFT code, 6 runs (54 atoms): 82 to 250 s each on 8 vCPUs (AMD EPYC, AMD EPYC 9755, Intel Xeon).", "r²SCAN+rVV10 points of a first look at a cluster, in the DFT code, 7 runs (54 atoms): 74 to 416 s each on 8 vCPUs (AMD EPYC, AMD EPYC 9755, Intel Xeon).", "r²SCAN+rVV10 points that relax a cluster (first steps chosen on PET-OMat-S v1.0.0, corrected to them), in the DFT code (54 atoms): 436 s on 8 vCPUs (Intel Xeon).", "r²SCAN+rVV10 points that relax a cluster, in the DFT code, 3 runs (54 atoms): 40 to 54 s each on 8 vCPUs (AMD EPYC 9755, Intel Xeon).", "r²SCAN+rVV10 points that relax a cluster, with the search for lower states, in the DFT code (54 atoms): 304 s on 16 vCPUs (Intel Xeon).", "r²SCAN+rVV10 points that relax a cluster, with the search for lower states (first steps chosen on PET-MAD-S v1.6.0, corrected to them), in the DFT code (54 atoms): 331 s on 16 vCPUs (Intel Xeon 6975P-C).", "PBEsol points that relax a cluster, with the search for lower states, in the DFT code (54 atoms): 69 s on 16 vCPUs (Intel Xeon).", "rev-vdW-DF2 points that relax a cluster, with the search for lower states, in the DFT code (54 atoms): 118 s on 16 vCPUs (AMD EPYC 9755).", "HSE06+D3(BJ) single point of a cluster on its slab, with the search for lower states, in the DFT code (54 atoms): 973 s on 32 vCPUs (AMD EPYC 9755).", "r²SCAN+rVV10 single points of a cluster lifted off its slab, with the search for lower states, in the DFT code (6 atoms): 141 s on 8 vCPUs (AMD EPYC 9755)."]}